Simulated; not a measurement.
{"film": "amorphous InGaZnO₄ (cooled at 270 K/ps)", "defect": "one Cl in place of an O", "series": "Cl atoms in place of O in amorphous InGaZnO₄ (cooled at 270 K/ps), from site to site", "method": "Plane-wave PAW DFT in our DFT code, at the one k-point (¼, ¼, ¼) and at the film's own fixed lattice. r²SCAN found the structures, with the middle of a smooth cutoff at 330 eV in the searches and then at 540 eV. HSE06, DD-PBE0 and HISS are single points at those structures, at 510 eV. DD-PBE0 has 1/ε∞ = 0.279 of exact exchange, by the film's calculated ε∞, and HISS is a double range-separated hybrid. An even number of electrons was relaxed without spin, and then tested for a lower magnetic state in r²SCAN, but not in the hybrids. \"HSE06, relaxed\" is no single point, but has each structure converged again in HSE06. At each charge DFT relaxed starting structures about the site. Where a first round of those gave a form of the wanted sort, with an even number of electrons, a learned potential proposed more. The lowest form of that sort was taken, which needn't be the lowest in the cell. Where hops were searched, it then settled, step by step, into any lower minimum that it reaches with its charge kept, either over less than 0.2 eV or, if that minimum is no hop away, by a way no higher than its lowest hop. The film wasn't annealed about it. At +1 it's the ion Cl⁻ at the chosen O's site, or within 2.5 Å of it. At −1, r²SCAN searched for a form that traps two further electrons on metals, of which one lies within 4.2 Å of that site or of the ion. Where there is none, or the level (+1/−1) lies over the conduction edge, it's a shallow donor as far as this search shows, and any such trap is at most metastable. Its starts had the ion at or beside its site, so that form and level are for an ion that has had no time to diffuse away. Parting into a neutral vacancy and a distant ion is often lower, and is estimated apart, where both were calculated. That adds the vacancy's formation energy to that of the added ion that is its cell's lowest in r²SCAN, with no interaction or barrier. Charge 0 wasn't searched, since all three traps of one electron that we tested gave it to the band in a larger cell. A hop moves the defect by over 1.5 Å, or changes which anions are bonded to each other. It keeps its charge all the way, and in r²SCAN has a barrier back of at least 0.15 eV. Ways on which the charge leaves for a band weren't aimed at, and don't count. A move of under 2.5 Å counts only if the ion both loses a metal and gains one. Changing places with an O was hardly searched. A hop may only cross the void that it's in, and leaving that can take several times as much, so the lowest doesn't show how mobile it is. Its hops were aimed at places between the film's atoms. Most leave its own site vacant, though an O may move in. Those by way of a second vacancy, which may be far lower, weren't searched. A hop's barrier is r²SCAN's highest saddle over the start, with no zero-point energy or correction for images. Where it has several, those within 0.1 eV of that one were tested too, and some lower ones, as where its prefactor is large. Its rate adds the waiting time over any of them that lengthens the wait by a quarter or more in some method. An untested one may still be the slowest. A rate is along that one way, and counts no time in any minimum but the start. A hop's end may fall further. A single hop may be undone, so these aren't the activation energies of diffusion. Climbing-image nudged elastic bands (NEBs) ran towards the likeliest neighbouring minima. A saddle was sought at each hump, and any that converged was relaxed down both sides, until saddles, or NEBs with no hump, joined the two ends, or a few rounds had run. The lowest hops found are given, with each sort of end in turn. Rates are from harmonic transition-state theory with quantum modes and no thermal expansion, times Skodje and Truhlar's tunnelling factor for a parabolic barrier. A prefactor is one saddle's rate divided by exp(−barrier/kT), so it includes the zero-point energy, which the barrier leaves out. Every method's rate has r²SCAN's prefactor, in which any other mode within 15 cm⁻¹ of zero counts as 15. The modes are the whole cell's, at the lower cutoff. Structures and charges are r²SCAN's. A way that was still unjoined after a few rounds of NEBs was dropped, unless those put it under every joined hop, in which case more were run. In, Ga and Zn count as bonded to O, F or N within 2.65, 2.35 and 2.5 Å, and to Cl within 0.35 more. Two anions are bonded within 2.1 Å, or 2.3 with Cl. A metal's count of O leaves out an added O₂. Its bond to O is broken or made if it passes that length by 0.15 Å on both sides.", "film's_making": "The film is modelled by 8 cubic, periodic and stoichiometric cells of 168 atoms, with no surface and no hydrogen of their own. A learned potential cooled each from a melt, at 270 K/ps from 1,900 to 700 K, at no pressure. r²SCAN relaxed the cells to zero pressure, though a cube keeps a shear stress of about 1 GPa, and aged them: it put a vacancy (neutral, and +2) or a proton at each O, or a hydride beside each metal atom, relaxed, undid that and relaxed again, and kept any form that was over 0.04 eV lower with no O–O or metal–metal bond. A wider search can still find lower ones. A sputtered or ALD film isn't made so, and its structure may differ.", "known_errors": "At 14 sites of seven such defects in two compositions, r²SCAN's search was repeated with about twice the starts and paths. Two, of F and Cl in an O's place, found lower starts and hadn't ended. Of the others' 14 lowest barriers, eight stayed within 0.05 eV, and six fell, by 3 to 23%, so a lower hop is often missed. Converged again in cells four times as large, in r²SCAN at the lower cutoff, 13 barriers moved by 0.06 eV (root mean square; 4% of their mean), and one of them by about 20%. Another, which moves 26 atoms, didn't converge there. At the same structures, 94 r²SCAN barriers, none of them O₂'s, differed in VASP by 0.05 eV (root mean square; 4% of their mean), and the oxide ion's by 9%. Against the RPA at the same structures, 131 barriers of F, Cl, N₂ and the oxide ion differed by 8% in r²SCAN, 4% in HSE06, 5% in DD-PBE0 and 14% in HISS (root mean squares, over their mean of 1.3 eV). These defects' prefactors weren't tested, and nor was the harmonic approximation.", "lab_check": "We know of no measured barrier or rate that is surely this defect's, so these values are unchecked.", "cell": {"atoms": "In24 Ga24 Zn24 O96", "side_Å": 12.96, "film's_density_g/cm³": 5.75}, "site": "cell 8, site 125 (InZn3), an O that was chosen at random, apart from its cell's others", "charges": [{"charge": "+1", "start": {"it_is": "a chloride ion", "its_anions": [{"atom": "Cl", "its_metals_(and_how_many_O_each_has)": "Zn at 2.28 Å (3 O), Zn at 2.54 Å (4 O), In at 2.74 Å (5 O)", "Bader_charge_e": -0.64}]}, "search": "18 relaxations at neighbouring places, 10 NEBs and 7 saddles, some of which may be the same", "hops": [{"hop": "Cl moves to another place", "its_move_Å": 4.32, "its_metals": {"kept": "none", "lost": "InZn2", "gained": "InZn"}, "from_its_site_at_the_start_and_the_end_Å": [0.6, 4.2], "an_O_ends_within_1_Å_of_where_it_was": false, "saddles_on_the_way": 1, "film's_change": {"furthest_move": "Cl by 4.32 Å", "move_over_0.5_Å": "1 Cl, 11 O, 1 In and 3 Zn", "bonds_broken": "4 In–O, 1 Ga–O and 4 Zn–O", "bonds_made": "5 In–O, 1 Ga–O and 3 Zn–O"}, "saddle": {"its_unstable_mode_moves_most": "Cl", "its_anions": [{"atom": "Cl", "its_metals_(and_how_many_O_each_has)": "In at 2.47 Å (4 O), Zn at 2.65 Å (3 O), In at 2.90 Å (6 O)", "Bader_charge_e": -0.68}], "atoms_within_3.5_Å_of_the_moving_Cl_xyz": "Cl 0.00 0.00 0.00; In 1.88 0.06 -1.59; Zn -1.26 1.66 -1.65; O -1.76 -0.41 2.10; O -2.63 0.93 -0.54; Ga -2.32 1.12 1.26; Zn 2.19 -0.23 1.84; In -0.85 -2.34 1.48; O 0.35 1.33 -2.59; O 2.87 -0.63 0.11; O 0.31 -3.09 -0.18; O -1.16 2.50 1.76; O 1.22 -2.11 2.18; O 1.13 1.04 2.90; Zn 0.04 -2.68 -1.93; In 2.29 -2.61 0.32", "imaginary_wavenumber_cm⁻¹": 59}, "end": {"it_is": "a chloride ion", "its_anions": [{"atom": "Cl", "its_metals_(and_how_many_O_each_has)": "Zn at 2.27 Å (3 O), In at 2.50 Å (5 O)", "Bader_charge_e": -0.63}]}, "end_over_the_start_eV": {"r²SCAN": 1.33, "HSE06": 1.63, "DD-PBE0": 1.69, "HISS": 1.89, "HSE06, relaxed": 1.61}, "barrier_eV": {"r²SCAN": 2.82, "HSE06": 3.0, "DD-PBE0": 3.04, "HISS": 3.23, "HSE06, relaxed": 2.97}, "barrier's_range_across_methods": {"eV": 0.41, "percent_of_their_mean": 14}, "zero-point_change_eV": -0.07, "rates": {"100 °C": {"prefactor_THz": 1100.0, "log10_of_the_rate_per_second": {"r²SCAN": -23.1, "HSE06": -25.4, "DD-PBE0": -26.1, "HISS": -28.6, "HSE06, relaxed": -25.0}, "range_in_decades": 5.5}, "250 °C": {"prefactor_THz": 930.0, "log10_of_the_rate_per_second": {"r²SCAN": -12.2, "HSE06": -13.9, "DD-PBE0": -14.4, "HISS": -16.2, "HSE06, relaxed": -13.6}, "range_in_decades": 3.9}, "400 °C": {"prefactor_THz": 870.0, "log10_of_the_rate_per_second": {"r²SCAN": -6.2, "HSE06": -7.5, "DD-PBE0": -7.9, "HISS": -9.3, "HSE06, relaxed": -7.3}, "range_in_decades": 3.1}}, "notes": ["Much of the cell rearranges on the way, so its barrier and prefactor may depend strongly on the cell's size."]}], "barriers_of_the_other_hops_that_were_found,_in_r²SCAN_at_the_lower_cutoff_eV": [2.87]}], "note_on_the_runs": "A run of rough relaxations has up to four, with the time of all and the steps of the longest.", "run_times": ["rough r²SCAN relaxations of a search, in our DFT code, 5 runs (168 atoms): 775 to 1,836 s each on 4 vCPUs (AMD EPYC, Intel Xeon).", "rough r²SCAN bands, with their saddles and descents, in our DFT code, 10 runs (168 atoms): 215 to 2,788 s each on 4 vCPUs (AMD EPYC, Intel Xeon).", "r²SCAN saddle search and single point, in our DFT code (168 atoms): 427 s on 8 vCPUs (Intel Xeon).", "single points in HSE06, DD-PBE0, HISS, with the search for lower states, in our DFT code, 2 runs (168 atoms): 44 to 45 s each on one H100.", "HSE06 saddle search and single point, in our DFT code (168 atoms): 33 s on one H100.", "r²SCAN relaxation and single point, in our DFT code (168 atoms): 341 s on 8 vCPUs (Intel Xeon).", "HSE06 relaxation and single point, in our DFT code (168 atoms): 28 s on one H100.", "the whole cell's rough r²SCAN force constants, by finite differences, in our DFT code, 2 runs (168 atoms): 193 to 234 s each on one H100."]}